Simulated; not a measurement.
{"series": "Thermal ALD from Rh(CH2CHCH2)3 and O3 and then H2", "what_changes": "the film or its face", "about": "These values are gathered from the members' own records, and the series may have further members that aren't given here. A pair of members is compared in the methods that have both. The methods disagree on it if two put it in opposite orders, each by more than any stated margin, and it's otherwise too close to tell if one is within that margin. Signs are counted likewise. A percentage is null where the mean size is within the margin. Agreement between methods doesn't show that they're right.", "quantities": [{"quantity": "the lowest temperature at which the film grows, limited or not, in K", "methods_and_checks": ["Our own mean-field simulations of thermal ALD on one face of the film, every 25 °C from 50 to 650 °C, with rate constants from plane-wave DFT: rev-vdW-DF2's structures and vibrations, and each functional's single points. Doses are 10 Pa of the precursor for 2 s and 100 Pa of each co-reactant for 10 s. optB88-vdW is close kin to rev-vdW-DF2, and RPBE has no dispersion, which can give a molecule a false barrier to landing. The model has only the film's own surface and buries free carbon only where a quantity says so, so it can miss the decomposition that ends a real window. It assumes that by-products never return, so that an uphill cycle can run, that a dose of Si or B limits itself, and that just one layer of a compound film can react in a cycle, and mixes freely. It also assumes that H and a co-reactant's own species don't crowd the precursor's, though in DFT's layers they do. Many windows rest on that, so a note gives rev-vdW-DF2's value with shared crowding where it differs. Each cycle has its own list of steps, whose choice can change a carbon-bearing precursor's growth hundreds of times, and decide whether there is any. A full layer can jam, since a step's products need their whole size in it, which can give a false lack of growth. Growth can be very sensitive to those sizes: making one residue 7% smaller cut one cycle's a hundredfold, and giving fragments that differ only in H their own sizes, in place of one, moved some onsets by over 200 K, in several functionals alike. Growth counts as the film's where it's near its composition, the precursor doesn't go on depositing with its residues, and no one foreign solid stays favoured, with over one atom a nm² of its foreign elements on the face, through all the doses (in unlimited growth, the precursor's) of the last cycle, or of most of the last ones where they swing. One usually is after some dose, so a real film may be impure. Growth doesn't count as self-limited where a longer dose of the precursor, or of a co-reactant with Al or Zn, was found to raise the deposit steeply, to several layers. All four functionals put every checked deposition from a halide, a carbonyl or RuO4 too far uphill, by about half of its enthalpy's mean size, so a lack of growth, or etching, may be false even where they agree. This model missed our pass mark against published processes (70% of each outcome right, and temperatures within 50 K, better than guessing their median and 75% in order). So did an earlier version, whose cases guided its changes. It ran at its own doses, on flat faces, and is fitted to no case, but wasn't built blind to any. Growth counted, self-limited or not, at any temperature that the paper tried, unless one foreign solid stayed favoured. The figures are rev-vdW-DF2's. Its new cases are too few for a pass. Of 6 processes that grew the metal, it grew it in 3, but all of those are just old cases with one more dose. In 6 that grew an oxide or a nitride, it grew no metal, but nothing else either. For 7 precursors, its temperatures of decomposition were a mean 219 K from the published ones (42% of the absolute temperature; +162 K with its sign), or 120 K (23%; +40 K) if their carbon can become graphite, against 85 K for guessing their median. Many of the published ones are only upper bounds, and one is disputed. On the old cases, which are no test of the changes, it grew the metal in 19 of the 24 that did (RPBE in 4, and rev-vdW-DF2 in 2 if every adsorbate crowds every other), and wrongly in 3 of the 11 that didn't. It was off by 78 K (16%; +58 K) in 18 lowest reported temperatures of growth, against 47 K for guessing, and by 267 K (50%; +255 K) in 8 of decomposition, or 126 K (24%; +37 K) with graphite, against 86 K. Temperatures outside 50 to 650 °C count as those ends, and without graphite 9 of the 15 precursors didn't decompose below 650 °C. Most of the processes that grew the metal burn the ligands of Ru, Rh or Ir, and none confirms the model's growth from a chloride, or of a silicide or an aluminide. The model also missed our pass mark on published processes for Co, Cu, Ni, Pt, W and four nitrides, with no silicide or aluminide among them. They were listed beforehand, but the model was then changed after runs on closely related cycles, and a few weren't calculated. In rev-vdW-DF2 it grew the metal in 13 of 15 that did (7 if every adsorbate crowds every other, and 4 in RPBE), though two of those were only a Cu precursor's own decomposition. The count stayed at 13 until more of nitrogen's steps were added, which made it 14, but that came after these results had been seen, so the gain is no test. It grew the metal in just 2 of 12 more that had been set aside as poorer tests. It grew a conducting nitride in 2 of 10 that did, and only from 450 °C. Of 28 that gave an oxide, another nitride or nothing, it wrongly grew the conductor in 11 (4 with that crowding), and nothing in 14. With O₂ or O₃ as the only co-reactant, all 12 processes of Co, Cu, Ni and W really gave oxides, but it gave the metal in 7. It was off by a mean 122 K (23% of the absolute temperature; +89 K with its sign) in 11 lowest reported temperatures of growth, most of all on the nitrides, against 79 K for guessing their median. In 11 temperatures of decomposition, many only bounds and none on Cu or Ni, it was off by 264 K (51%; +264 K), or 135 K (26%; +84 K) with graphite, against 66 K. Those figures count as 650 °C the 2 that didn't grow below that, and the 7 that didn't decompose (1 with graphite)."], "members": [{"member": "Rh(100)", "note": "Perhaps lower in rev-vdW-DF2, r²SCAN+rVV10 and optB88-vdW. At 225 °C rev-vdW-DF2 favours solid C after Rh(CH2CHCH2)3, by 0.76 eV an atom; and RhO2 after O3, by 0.50 eV an atom. The model keeps such atoms on top, for another dose to remove, so a real film may be less pure, or that solid. As the precursor lands, a ligand already lets go of much of its hold on the metal, so its binding includes that, and its first barriers aren't those of the whole molecule. Whether a search finds such a form is partly chance, and can make similar precursors' binding differ by over 2 eV. The precursor's carbon has no sink in the model's main runs, so any that stays shuts the face, and limits the growth by assumption. A lack of deposition by the precursor alone, or a window's upper end, is therefore no sign that it's stable. In the other limit, if its carbon can also become graphite with no barrier, which may be too easy, the precursor alone first goes on depositing at 200 °C in rev-vdW-DF2. Only bare C atoms and chains become graphite, so any other fragments can jam the face, and delay that by over 100 K. RhO2 leaves as fast as its vapour pressure in the model allows at 350 to 450 °C in RPBE. That rate is an upper bound, and the pressure can be several powers of ten off, so any etching, onset or end of growth there is unsure. Up to 400 °C the film is etched as RhO2 in only some functionals (400 °C in RPBE), so that may be their error. At 400 °C that gas's vapour pressure is about 1e-16 Pa in rev-vdW-DF2, 1e-21 Pa in r²SCAN+rVV10, 1e-17 Pa in optB88-vdW and 1e-4 Pa in RPBE. Near or below the simulated amounts of C* and O*, DFT's layers rebuild the face or react, so their saturation is unsure, and a real face may go on reacting.", "rev-vdW-DF2": 323.0, "r²SCAN+rVV10": 323.0, "optB88-vdW": 323.0, "RPBE": 348.0}, {"member": "Rh(111)", "note": "With shared crowding, 548 K. The cycles already deposit from 398 K in optB88-vdW (solid C), and only the favouring of that solid keeps this from counting. How much of it would form wasn't calculated. At 275 °C rev-vdW-DF2 favours solid C after Rh(CH2CHCH2)3, by 1.17 eV an atom; and RhO2 after O3, by 1.21 eV an atom. The model keeps such atoms on top, for another dose to remove, so a real film may be less pure, or that solid. Its outcome depends on steps whose tops weren't found. As the precursor lands, a ligand already lets go of much of its hold on the metal, so its binding includes that, and its first barriers aren't those of the whole molecule. Whether a search finds such a form is partly chance, and can make similar precursors' binding differ by over 2 eV. The precursor's carbon has no sink in the model's main runs, so any that stays shuts the face, and limits the growth by assumption. A lack of deposition by the precursor alone, or a window's upper end, is therefore no sign that it's stable. In the other limit, if its carbon can also become graphite with no barrier, which may be too easy, the precursor alone first goes on depositing at 175 °C in rev-vdW-DF2. Only bare C atoms and chains become graphite, so any other fragments can jam the face, and delay that by over 100 K. At 125 °C in rev-vdW-DF2; 150 °C in r²SCAN+rVV10 the cycles don't settle, but swing, and their mean is given. Such swings need the model's uniform layer, and may not be real.", "rev-vdW-DF2": 373.0, "r²SCAN+rVV10": 348.0, "optB88-vdW": 448.0, "RPBE": 398.0}, {"member": "Rh(211)", "note": "Perhaps lower in rev-vdW-DF2, r²SCAN+rVV10 and optB88-vdW. With shared crowding, 523 K. At 225 °C rev-vdW-DF2 favours solid C after Rh(CH2CHCH2)3, by 0.99 eV an atom; and RhO2 after O3, by 1.13 eV an atom. The model keeps such atoms on top, for another dose to remove, so a real film may be less pure, or that solid. In the model all sites are alike, and each fragment and top has the best place that was found, so on this face every site can act as the step's edge, and the terraces have no paths of their own. As the precursor lands, a ligand already lets go of much of its hold on the metal, so its binding includes that, and its first barriers aren't those of the whole molecule. Whether a search finds such a form is partly chance, and can make similar precursors' binding differ by over 2 eV. The precursor's carbon has no sink in the model's main runs, so any that stays shuts the face, and limits the growth by assumption. A lack of deposition by the precursor alone, or a window's upper end, is therefore no sign that it's stable. In the other limit, if its carbon can also become graphite with no barrier, which may be too easy, the precursor alone first goes on depositing at 225 °C in rev-vdW-DF2. Only bare C atoms and chains become graphite, so any other fragments can jam the face, and delay that by over 100 K. RhO2 leaves as fast as its vapour pressure in the model allows at 375 to 650 °C in RPBE. That rate is an upper bound, and the pressure can be several powers of ten off, so any etching, onset or end of growth there is unsure. At 175 to 200 °C in rev-vdW-DF2; 200 °C in r²SCAN+rVV10; 200 to 225 °C in optB88-vdW; 150 to 175 °C in RPBE the cycles don't settle, but swing, and their mean is given. Such swings need the model's uniform layer, and may not be real. Up to 400 °C the film is etched as RhO2 in only some functionals (400 °C in RPBE), so that may be their error. At 400 °C that gas's vapour pressure is about 1e-16 Pa in rev-vdW-DF2, 1e-21 Pa in r²SCAN+rVV10, 1e-17 Pa in optB88-vdW and 1e-4 Pa in RPBE.", "rev-vdW-DF2": 323.0, "r²SCAN+rVV10": 323.0, "optB88-vdW": 323.0, "RPBE": 423.0}], "agreement": {"margin": 25.0, "all methods but RPBE": {"on_each_member's_sign": {"agree": 3, "disagree": 0}, "on_each_pair's_order": {"agree": 0, "disagree": 0, "too_close_to_tell": 3}}, "all methods": {"on_each_member's_sign": {"agree": 3, "disagree": 0}, "on_each_pair's_order": {"agree": 0, "disagree": 0, "too_close_to_tell": 3}}, "r²SCAN+rVV10 against rev-vdW-DF2": {"on_each_member's_sign": {"agree": 3, "disagree": 0}, "on_each_pair's_order": {"agree": 0, "disagree": 0, "too_close_to_tell": 3}, "mean_difference": -8.33, "mean_absolute_difference_as_percent_of_the_mean_size": 2.5, "mean_absolute_difference_in_changes_between_members_as_percent_of_their_mean_size": 50.0}, "optB88-vdW against rev-vdW-DF2": {"on_each_member's_sign": {"agree": 3, "disagree": 0}, "on_each_pair's_order": {"agree": 2, "disagree": 0, "too_close_to_tell": 1}, "mean_difference": 25.0, "mean_absolute_difference_as_percent_of_the_mean_size": 7.4, "mean_absolute_difference_in_changes_between_members_as_percent_of_their_mean_size": 150.0}, "RPBE against rev-vdW-DF2": {"on_each_member's_sign": {"agree": 3, "disagree": 0}, "on_each_pair's_order": {"agree": 1, "disagree": 0, "too_close_to_tell": 2}, "mean_difference": 50.0, "mean_absolute_difference_as_percent_of_the_mean_size": 14.7, "mean_absolute_difference_in_changes_between_members_as_percent_of_their_mean_size": 150.0}}}, {"quantity": "the lowest temperature at which one dose of the precursor by itself leaves a C atom a nm² in broken ligands, in K", "methods_and_checks": ["Our own mean-field simulations of thermal ALD on one face of the film, every 25 °C from 50 to 650 °C, with rate constants from plane-wave DFT: rev-vdW-DF2's structures and vibrations, and each functional's single points. Doses are 10 Pa of the precursor for 2 s and 100 Pa of each co-reactant for 10 s. optB88-vdW is close kin to rev-vdW-DF2, and RPBE has no dispersion, which can give a molecule a false barrier to landing. The model has only the film's own surface and buries free carbon only where a quantity says so, so it can miss the decomposition that ends a real window. It assumes that by-products never return, so that an uphill cycle can run, that a dose of Si or B limits itself, and that just one layer of a compound film can react in a cycle, and mixes freely. It also assumes that H and a co-reactant's own species don't crowd the precursor's, though in DFT's layers they do. Many windows rest on that, so a note gives rev-vdW-DF2's value with shared crowding where it differs. Each cycle has its own list of steps, whose choice can change a carbon-bearing precursor's growth hundreds of times, and decide whether there is any. A full layer can jam, since a step's products need their whole size in it, which can give a false lack of growth. Growth can be very sensitive to those sizes: making one residue 7% smaller cut one cycle's a hundredfold, and giving fragments that differ only in H their own sizes, in place of one, moved some onsets by over 200 K, in several functionals alike. Growth counts as the film's where it's near its composition, the precursor doesn't go on depositing with its residues, and no one foreign solid stays favoured, with over one atom a nm² of its foreign elements on the face, through all the doses (in unlimited growth, the precursor's) of the last cycle, or of most of the last ones where they swing. One usually is after some dose, so a real film may be impure. Growth doesn't count as self-limited where a longer dose of the precursor, or of a co-reactant with Al or Zn, was found to raise the deposit steeply, to several layers. All four functionals put every checked deposition from a halide, a carbonyl or RuO4 too far uphill, by about half of its enthalpy's mean size, so a lack of growth, or etching, may be false even where they agree. This model missed our pass mark against published processes (70% of each outcome right, and temperatures within 50 K, better than guessing their median and 75% in order). So did an earlier version, whose cases guided its changes. It ran at its own doses, on flat faces, and is fitted to no case, but wasn't built blind to any. Growth counted, self-limited or not, at any temperature that the paper tried, unless one foreign solid stayed favoured. The figures are rev-vdW-DF2's. Its new cases are too few for a pass. Of 6 processes that grew the metal, it grew it in 3, but all of those are just old cases with one more dose. In 6 that grew an oxide or a nitride, it grew no metal, but nothing else either. For 7 precursors, its temperatures of decomposition were a mean 219 K from the published ones (42% of the absolute temperature; +162 K with its sign), or 120 K (23%; +40 K) if their carbon can become graphite, against 85 K for guessing their median. Many of the published ones are only upper bounds, and one is disputed. On the old cases, which are no test of the changes, it grew the metal in 19 of the 24 that did (RPBE in 4, and rev-vdW-DF2 in 2 if every adsorbate crowds every other), and wrongly in 3 of the 11 that didn't. It was off by 78 K (16%; +58 K) in 18 lowest reported temperatures of growth, against 47 K for guessing, and by 267 K (50%; +255 K) in 8 of decomposition, or 126 K (24%; +37 K) with graphite, against 86 K. Temperatures outside 50 to 650 °C count as those ends, and without graphite 9 of the 15 precursors didn't decompose below 650 °C. Most of the processes that grew the metal burn the ligands of Ru, Rh or Ir, and none confirms the model's growth from a chloride, or of a silicide or an aluminide. The model also missed our pass mark on published processes for Co, Cu, Ni, Pt, W and four nitrides, with no silicide or aluminide among them. They were listed beforehand, but the model was then changed after runs on closely related cycles, and a few weren't calculated. In rev-vdW-DF2 it grew the metal in 13 of 15 that did (7 if every adsorbate crowds every other, and 4 in RPBE), though two of those were only a Cu precursor's own decomposition. The count stayed at 13 until more of nitrogen's steps were added, which made it 14, but that came after these results had been seen, so the gain is no test. It grew the metal in just 2 of 12 more that had been set aside as poorer tests. It grew a conducting nitride in 2 of 10 that did, and only from 450 °C. Of 28 that gave an oxide, another nitride or nothing, it wrongly grew the conductor in 11 (4 with that crowding), and nothing in 14. With O₂ or O₃ as the only co-reactant, all 12 processes of Co, Cu, Ni and W really gave oxides, but it gave the metal in 7. It was off by a mean 122 K (23% of the absolute temperature; +89 K with its sign) in 11 lowest reported temperatures of growth, most of all on the nitrides, against 79 K for guessing their median. In 11 temperatures of decomposition, many only bounds and none on Cu or Ni, it was off by 264 K (51%; +264 K), or 135 K (26%; +84 K) with graphite, against 66 K. Those figures count as 650 °C the 2 that didn't grow below that, and the 7 that didn't decompose (1 with graphite)."], "members": [{"member": "Rh(100)", "note": "Perhaps lower in rev-vdW-DF2, r²SCAN+rVV10, optB88-vdW and RPBE. As the precursor lands, a ligand already lets go of much of its hold on the metal, so its binding includes that, and its first barriers aren't those of the whole molecule. Whether a search finds such a form is partly chance, and can make similar precursors' binding differ by over 2 eV. The precursor's carbon has no sink in the model's main runs, so any that stays shuts the face, and limits the growth by assumption. A lack of deposition by the precursor alone, or a window's upper end, is therefore no sign that it's stable. In the other limit, if its carbon can also become graphite with no barrier, which may be too easy, the precursor alone first goes on depositing at 200 °C in rev-vdW-DF2. Only bare C atoms and chains become graphite, so any other fragments can jam the face, and delay that by over 100 K. Near or below the simulated amounts of C*, DFT's layers rebuild the face or react, so their saturation is unsure, and a real face may go on reacting.", "rev-vdW-DF2": 323.0, "r²SCAN+rVV10": 323.0, "optB88-vdW": 323.0, "RPBE": 323.0}, {"member": "Rh(111)", "note": "Perhaps lower in rev-vdW-DF2, r²SCAN+rVV10, optB88-vdW and RPBE. Its outcome depends on steps whose tops weren't found. As the precursor lands, a ligand already lets go of much of its hold on the metal, so its binding includes that, and its first barriers aren't those of the whole molecule. Whether a search finds such a form is partly chance, and can make similar precursors' binding differ by over 2 eV. The precursor's carbon has no sink in the model's main runs, so any that stays shuts the face, and limits the growth by assumption. A lack of deposition by the precursor alone, or a window's upper end, is therefore no sign that it's stable. In the other limit, if its carbon can also become graphite with no barrier, which may be too easy, the precursor alone first goes on depositing at 175 °C in rev-vdW-DF2. Only bare C atoms and chains become graphite, so any other fragments can jam the face, and delay that by over 100 K.", "rev-vdW-DF2": 323.0, "r²SCAN+rVV10": 323.0, "optB88-vdW": 323.0, "RPBE": 323.0}, {"member": "Rh(211)", "note": "Perhaps lower in rev-vdW-DF2, r²SCAN+rVV10, optB88-vdW and RPBE. In the model all sites are alike, and each fragment and top has the best place that was found, so on this face every site can act as the step's edge, and the terraces have no paths of their own. As the precursor lands, a ligand already lets go of much of its hold on the metal, so its binding includes that, and its first barriers aren't those of the whole molecule. Whether a search finds such a form is partly chance, and can make similar precursors' binding differ by over 2 eV. The precursor's carbon has no sink in the model's main runs, so any that stays shuts the face, and limits the growth by assumption. A lack of deposition by the precursor alone, or a window's upper end, is therefore no sign that it's stable. In the other limit, if its carbon can also become graphite with no barrier, which may be too easy, the precursor alone first goes on depositing at 225 °C in rev-vdW-DF2. Only bare C atoms and chains become graphite, so any other fragments can jam the face, and delay that by over 100 K.", "rev-vdW-DF2": 323.0, "r²SCAN+rVV10": 323.0, "optB88-vdW": 323.0, "RPBE": 323.0}], "agreement": {"margin": 25.0, "all methods but RPBE": {"on_each_member's_sign": {"agree": 3, "disagree": 0}, "on_each_pair's_order": {"agree": 0, "disagree": 0, "too_close_to_tell": 3}}, "all methods": {"on_each_member's_sign": {"agree": 3, "disagree": 0}, "on_each_pair's_order": {"agree": 0, "disagree": 0, "too_close_to_tell": 3}}, "r²SCAN+rVV10 against rev-vdW-DF2": {"on_each_member's_sign": {"agree": 3, "disagree": 0}, "on_each_pair's_order": {"agree": 0, "disagree": 0, "too_close_to_tell": 3}, "mean_difference": 0.0, "mean_absolute_difference_as_percent_of_the_mean_size": 0.0, "mean_absolute_difference_in_changes_between_members_as_percent_of_their_mean_size": null}, "optB88-vdW against rev-vdW-DF2": {"on_each_member's_sign": {"agree": 3, "disagree": 0}, "on_each_pair's_order": {"agree": 0, "disagree": 0, "too_close_to_tell": 3}, "mean_difference": 0.0, "mean_absolute_difference_as_percent_of_the_mean_size": 0.0, "mean_absolute_difference_in_changes_between_members_as_percent_of_their_mean_size": null}, "RPBE against rev-vdW-DF2": {"on_each_member's_sign": {"agree": 3, "disagree": 0}, "on_each_pair's_order": {"agree": 0, "disagree": 0, "too_close_to_tell": 3}, "mean_difference": 0.0, "mean_absolute_difference_as_percent_of_the_mean_size": 0.0, "mean_absolute_difference_in_changes_between_members_as_percent_of_their_mean_size": null}}}, {"quantity": "the lowest temperature at which the precursor by itself goes on depositing if its carbon can also become graphite with no barrier, in K", "methods_and_checks": ["Our own mean-field simulations of thermal ALD on one face of the film, every 25 °C from 50 to 650 °C, with rate constants from plane-wave DFT: rev-vdW-DF2's structures and vibrations, and each functional's single points. Doses are 10 Pa of the precursor for 2 s and 100 Pa of each co-reactant for 10 s. optB88-vdW is close kin to rev-vdW-DF2, and RPBE has no dispersion, which can give a molecule a false barrier to landing. The model has only the film's own surface and buries free carbon only where a quantity says so, so it can miss the decomposition that ends a real window. It assumes that by-products never return, so that an uphill cycle can run, that a dose of Si or B limits itself, and that just one layer of a compound film can react in a cycle, and mixes freely. It also assumes that H and a co-reactant's own species don't crowd the precursor's, though in DFT's layers they do. Many windows rest on that, so a note gives rev-vdW-DF2's value with shared crowding where it differs. Each cycle has its own list of steps, whose choice can change a carbon-bearing precursor's growth hundreds of times, and decide whether there is any. A full layer can jam, since a step's products need their whole size in it, which can give a false lack of growth. Growth can be very sensitive to those sizes: making one residue 7% smaller cut one cycle's a hundredfold, and giving fragments that differ only in H their own sizes, in place of one, moved some onsets by over 200 K, in several functionals alike. Growth counts as the film's where it's near its composition, the precursor doesn't go on depositing with its residues, and no one foreign solid stays favoured, with over one atom a nm² of its foreign elements on the face, through all the doses (in unlimited growth, the precursor's) of the last cycle, or of most of the last ones where they swing. One usually is after some dose, so a real film may be impure. Growth doesn't count as self-limited where a longer dose of the precursor, or of a co-reactant with Al or Zn, was found to raise the deposit steeply, to several layers. All four functionals put every checked deposition from a halide, a carbonyl or RuO4 too far uphill, by about half of its enthalpy's mean size, so a lack of growth, or etching, may be false even where they agree. This model missed our pass mark against published processes (70% of each outcome right, and temperatures within 50 K, better than guessing their median and 75% in order). So did an earlier version, whose cases guided its changes. It ran at its own doses, on flat faces, and is fitted to no case, but wasn't built blind to any. Growth counted, self-limited or not, at any temperature that the paper tried, unless one foreign solid stayed favoured. The figures are rev-vdW-DF2's. Its new cases are too few for a pass. Of 6 processes that grew the metal, it grew it in 3, but all of those are just old cases with one more dose. In 6 that grew an oxide or a nitride, it grew no metal, but nothing else either. For 7 precursors, its temperatures of decomposition were a mean 219 K from the published ones (42% of the absolute temperature; +162 K with its sign), or 120 K (23%; +40 K) if their carbon can become graphite, against 85 K for guessing their median. Many of the published ones are only upper bounds, and one is disputed. On the old cases, which are no test of the changes, it grew the metal in 19 of the 24 that did (RPBE in 4, and rev-vdW-DF2 in 2 if every adsorbate crowds every other), and wrongly in 3 of the 11 that didn't. It was off by 78 K (16%; +58 K) in 18 lowest reported temperatures of growth, against 47 K for guessing, and by 267 K (50%; +255 K) in 8 of decomposition, or 126 K (24%; +37 K) with graphite, against 86 K. Temperatures outside 50 to 650 °C count as those ends, and without graphite 9 of the 15 precursors didn't decompose below 650 °C. Most of the processes that grew the metal burn the ligands of Ru, Rh or Ir, and none confirms the model's growth from a chloride, or of a silicide or an aluminide. The model also missed our pass mark on published processes for Co, Cu, Ni, Pt, W and four nitrides, with no silicide or aluminide among them. They were listed beforehand, but the model was then changed after runs on closely related cycles, and a few weren't calculated. In rev-vdW-DF2 it grew the metal in 13 of 15 that did (7 if every adsorbate crowds every other, and 4 in RPBE), though two of those were only a Cu precursor's own decomposition. The count stayed at 13 until more of nitrogen's steps were added, which made it 14, but that came after these results had been seen, so the gain is no test. It grew the metal in just 2 of 12 more that had been set aside as poorer tests. It grew a conducting nitride in 2 of 10 that did, and only from 450 °C. Of 28 that gave an oxide, another nitride or nothing, it wrongly grew the conductor in 11 (4 with that crowding), and nothing in 14. With O₂ or O₃ as the only co-reactant, all 12 processes of Co, Cu, Ni and W really gave oxides, but it gave the metal in 7. It was off by a mean 122 K (23% of the absolute temperature; +89 K with its sign) in 11 lowest reported temperatures of growth, most of all on the nitrides, against 79 K for guessing their median. In 11 temperatures of decomposition, many only bounds and none on Cu or Ni, it was off by 264 K (51%; +264 K), or 135 K (26%; +84 K) with graphite, against 66 K. Those figures count as 650 °C the 2 that didn't grow below that, and the 7 that didn't decompose (1 with graphite)."], "members": [{"member": "Rh(100)", "note": "With shared crowding, 498 K. As the precursor lands, a ligand already lets go of much of its hold on the metal, so its binding includes that, and its first barriers aren't those of the whole molecule. Whether a search finds such a form is partly chance, and can make similar precursors' binding differ by over 2 eV. The precursor's carbon has no sink in the model's main runs, so any that stays shuts the face, and limits the growth by assumption. A lack of deposition by the precursor alone, or a window's upper end, is therefore no sign that it's stable. In the other limit, if its carbon can also become graphite with no barrier, which may be too easy, the precursor alone first goes on depositing at 200 °C in rev-vdW-DF2. Only bare C atoms and chains become graphite, so any other fragments can jam the face, and delay that by over 100 K. Near or below the simulated amounts of C*, DFT's layers rebuild the face or react, so their saturation is unsure, and a real face may go on reacting.", "rev-vdW-DF2": 473.0, "r²SCAN+rVV10": 473.0, "optB88-vdW": 473.0, "RPBE": 473.0}, {"member": "Rh(111)", "note": "Its outcome depends on steps whose tops weren't found. As the precursor lands, a ligand already lets go of much of its hold on the metal, so its binding includes that, and its first barriers aren't those of the whole molecule. Whether a search finds such a form is partly chance, and can make similar precursors' binding differ by over 2 eV. The precursor's carbon has no sink in the model's main runs, so any that stays shuts the face, and limits the growth by assumption. A lack of deposition by the precursor alone, or a window's upper end, is therefore no sign that it's stable. In the other limit, if its carbon can also become graphite with no barrier, which may be too easy, the precursor alone first goes on depositing at 175 °C in rev-vdW-DF2. Only bare C atoms and chains become graphite, so any other fragments can jam the face, and delay that by over 100 K.", "rev-vdW-DF2": 448.0, "r²SCAN+rVV10": 473.0, "optB88-vdW": 448.0, "RPBE": 423.0}, {"member": "Rh(211)", "note": "In the model all sites are alike, and each fragment and top has the best place that was found, so on this face every site can act as the step's edge, and the terraces have no paths of their own. As the precursor lands, a ligand already lets go of much of its hold on the metal, so its binding includes that, and its first barriers aren't those of the whole molecule. Whether a search finds such a form is partly chance, and can make similar precursors' binding differ by over 2 eV. The precursor's carbon has no sink in the model's main runs, so any that stays shuts the face, and limits the growth by assumption. A lack of deposition by the precursor alone, or a window's upper end, is therefore no sign that it's stable. In the other limit, if its carbon can also become graphite with no barrier, which may be too easy, the precursor alone first goes on depositing at 225 °C in rev-vdW-DF2. Only bare C atoms and chains become graphite, so any other fragments can jam the face, and delay that by over 100 K.", "rev-vdW-DF2": 498.0, "r²SCAN+rVV10": 498.0, "optB88-vdW": 523.0, "RPBE": 473.0}], "agreement": {"margin": 25.0, "all methods but RPBE": {"on_each_member's_sign": {"agree": 3, "disagree": 0}, "on_each_pair's_order": {"agree": 0, "disagree": 0, "too_close_to_tell": 3}}, "all methods": {"on_each_member's_sign": {"agree": 3, "disagree": 0}, "on_each_pair's_order": {"agree": 0, "disagree": 0, "too_close_to_tell": 3}}, "r²SCAN+rVV10 against rev-vdW-DF2": {"on_each_member's_sign": {"agree": 3, "disagree": 0}, "on_each_pair's_order": {"agree": 0, "disagree": 0, "too_close_to_tell": 3}, "mean_difference": 8.33, "mean_absolute_difference_as_percent_of_the_mean_size": 1.8, "mean_absolute_difference_in_changes_between_members_as_percent_of_their_mean_size": 50.0}, "optB88-vdW against rev-vdW-DF2": {"on_each_member's_sign": {"agree": 3, "disagree": 0}, "on_each_pair's_order": {"agree": 1, "disagree": 0, "too_close_to_tell": 2}, "mean_difference": 8.33, "mean_absolute_difference_as_percent_of_the_mean_size": 1.8, "mean_absolute_difference_in_changes_between_members_as_percent_of_their_mean_size": 50.0}, "RPBE against rev-vdW-DF2": {"on_each_member's_sign": {"agree": 3, "disagree": 0}, "on_each_pair's_order": {"agree": 1, "disagree": 0, "too_close_to_tell": 2}, "mean_difference": -16.7, "mean_absolute_difference_as_percent_of_the_mean_size": 3.5, "mean_absolute_difference_in_changes_between_members_as_percent_of_their_mean_size": 50.0}}}, {"quantity": "the width of the film's window of self-limited growth up to 400 °C, in K (25 for each temperature in it)", "methods_and_checks": ["Our own mean-field simulations of thermal ALD on one face of the film, every 25 °C from 50 to 650 °C, with rate constants from plane-wave DFT: rev-vdW-DF2's structures and vibrations, and each functional's single points. Doses are 10 Pa of the precursor for 2 s and 100 Pa of each co-reactant for 10 s. optB88-vdW is close kin to rev-vdW-DF2, and RPBE has no dispersion, which can give a molecule a false barrier to landing. The model has only the film's own surface and buries free carbon only where a quantity says so, so it can miss the decomposition that ends a real window. It assumes that by-products never return, so that an uphill cycle can run, that a dose of Si or B limits itself, and that just one layer of a compound film can react in a cycle, and mixes freely. It also assumes that H and a co-reactant's own species don't crowd the precursor's, though in DFT's layers they do. Many windows rest on that, so a note gives rev-vdW-DF2's value with shared crowding where it differs. Each cycle has its own list of steps, whose choice can change a carbon-bearing precursor's growth hundreds of times, and decide whether there is any. A full layer can jam, since a step's products need their whole size in it, which can give a false lack of growth. Growth can be very sensitive to those sizes: making one residue 7% smaller cut one cycle's a hundredfold, and giving fragments that differ only in H their own sizes, in place of one, moved some onsets by over 200 K, in several functionals alike. Growth counts as the film's where it's near its composition, the precursor doesn't go on depositing with its residues, and no one foreign solid stays favoured, with over one atom a nm² of its foreign elements on the face, through all the doses (in unlimited growth, the precursor's) of the last cycle, or of most of the last ones where they swing. One usually is after some dose, so a real film may be impure. Growth doesn't count as self-limited where a longer dose of the precursor, or of a co-reactant with Al or Zn, was found to raise the deposit steeply, to several layers. All four functionals put every checked deposition from a halide, a carbonyl or RuO4 too far uphill, by about half of its enthalpy's mean size, so a lack of growth, or etching, may be false even where they agree. This model missed our pass mark against published processes (70% of each outcome right, and temperatures within 50 K, better than guessing their median and 75% in order). So did an earlier version, whose cases guided its changes. It ran at its own doses, on flat faces, and is fitted to no case, but wasn't built blind to any. Growth counted, self-limited or not, at any temperature that the paper tried, unless one foreign solid stayed favoured. The figures are rev-vdW-DF2's. Its new cases are too few for a pass. Of 6 processes that grew the metal, it grew it in 3, but all of those are just old cases with one more dose. In 6 that grew an oxide or a nitride, it grew no metal, but nothing else either. For 7 precursors, its temperatures of decomposition were a mean 219 K from the published ones (42% of the absolute temperature; +162 K with its sign), or 120 K (23%; +40 K) if their carbon can become graphite, against 85 K for guessing their median. Many of the published ones are only upper bounds, and one is disputed. On the old cases, which are no test of the changes, it grew the metal in 19 of the 24 that did (RPBE in 4, and rev-vdW-DF2 in 2 if every adsorbate crowds every other), and wrongly in 3 of the 11 that didn't. It was off by 78 K (16%; +58 K) in 18 lowest reported temperatures of growth, against 47 K for guessing, and by 267 K (50%; +255 K) in 8 of decomposition, or 126 K (24%; +37 K) with graphite, against 86 K. Temperatures outside 50 to 650 °C count as those ends, and without graphite 9 of the 15 precursors didn't decompose below 650 °C. Most of the processes that grew the metal burn the ligands of Ru, Rh or Ir, and none confirms the model's growth from a chloride, or of a silicide or an aluminide. The model also missed our pass mark on published processes for Co, Cu, Ni, Pt, W and four nitrides, with no silicide or aluminide among them. They were listed beforehand, but the model was then changed after runs on closely related cycles, and a few weren't calculated. In rev-vdW-DF2 it grew the metal in 13 of 15 that did (7 if every adsorbate crowds every other, and 4 in RPBE), though two of those were only a Cu precursor's own decomposition. The count stayed at 13 until more of nitrogen's steps were added, which made it 14, but that came after these results had been seen, so the gain is no test. It grew the metal in just 2 of 12 more that had been set aside as poorer tests. It grew a conducting nitride in 2 of 10 that did, and only from 450 °C. Of 28 that gave an oxide, another nitride or nothing, it wrongly grew the conductor in 11 (4 with that crowding), and nothing in 14. With O₂ or O₃ as the only co-reactant, all 12 processes of Co, Cu, Ni and W really gave oxides, but it gave the metal in 7. It was off by a mean 122 K (23% of the absolute temperature; +89 K with its sign) in 11 lowest reported temperatures of growth, most of all on the nitrides, against 79 K for guessing their median. In 11 temperatures of decomposition, many only bounds and none on Cu or Ni, it was off by 264 K (51%; +264 K), or 135 K (26%; +84 K) with graphite, against 66 K. Those figures count as 650 °C the 2 that didn't grow below that, and the 7 that didn't decompose (1 with graphite)."], "members": [{"member": "Rh(100)", "note": "With shared crowding, 325 K. The precursor's own deposition leaves 150 K of rev-vdW-DF2's window if its carbon can also become graphite with no barrier. At 225 °C rev-vdW-DF2 favours solid C after Rh(CH2CHCH2)3, by 0.76 eV an atom; and RhO2 after O3, by 0.50 eV an atom. The model keeps such atoms on top, for another dose to remove, so a real film may be less pure, or that solid. As the precursor lands, a ligand already lets go of much of its hold on the metal, so its binding includes that, and its first barriers aren't those of the whole molecule. Whether a search finds such a form is partly chance, and can make similar precursors' binding differ by over 2 eV. The precursor's carbon has no sink in the model's main runs, so any that stays shuts the face, and limits the growth by assumption. A lack of deposition by the precursor alone, or a window's upper end, is therefore no sign that it's stable. In the other limit, if its carbon can also become graphite with no barrier, which may be too easy, the precursor alone first goes on depositing at 200 °C in rev-vdW-DF2. Only bare C atoms and chains become graphite, so any other fragments can jam the face, and delay that by over 100 K. RhO2 leaves as fast as its vapour pressure in the model allows at 350 to 450 °C in RPBE. That rate is an upper bound, and the pressure can be several powers of ten off, so any etching, onset or end of growth there is unsure. Up to 400 °C the film is etched as RhO2 in only some functionals (400 °C in RPBE), so that may be their error. At 400 °C that gas's vapour pressure is about 1e-16 Pa in rev-vdW-DF2, 1e-21 Pa in r²SCAN+rVV10, 1e-17 Pa in optB88-vdW and 1e-4 Pa in RPBE. Near or below the simulated amounts of C* and O*, DFT's layers rebuild the face or react, so their saturation is unsure, and a real face may go on reacting.", "rev-vdW-DF2": 375.0, "r²SCAN+rVV10": 375.0, "optB88-vdW": 375.0, "RPBE": 325.0}, {"member": "Rh(111)", "note": "With shared crowding, 150 K. The precursor's own deposition leaves 50 K of rev-vdW-DF2's window if its carbon can also become graphite with no barrier. At 275 °C rev-vdW-DF2 favours solid C after Rh(CH2CHCH2)3, by 1.17 eV an atom; and RhO2 after O3, by 1.21 eV an atom. The model keeps such atoms on top, for another dose to remove, so a real film may be less pure, or that solid. Its outcome depends on steps whose tops weren't found. As the precursor lands, a ligand already lets go of much of its hold on the metal, so its binding includes that, and its first barriers aren't those of the whole molecule. Whether a search finds such a form is partly chance, and can make similar precursors' binding differ by over 2 eV. The precursor's carbon has no sink in the model's main runs, so any that stays shuts the face, and limits the growth by assumption. A lack of deposition by the precursor alone, or a window's upper end, is therefore no sign that it's stable. In the other limit, if its carbon can also become graphite with no barrier, which may be too easy, the precursor alone first goes on depositing at 175 °C in rev-vdW-DF2. Only bare C atoms and chains become graphite, so any other fragments can jam the face, and delay that by over 100 K. At 125 °C in rev-vdW-DF2; 150 °C in r²SCAN+rVV10 the cycles don't settle, but swing, and their mean is given. Such swings need the model's uniform layer, and may not be real.", "rev-vdW-DF2": 300.0, "r²SCAN+rVV10": 350.0, "optB88-vdW": 150.0, "RPBE": 300.0}, {"member": "Rh(211)", "note": "With shared crowding, 175 K. The precursor's own deposition leaves 200 K of rev-vdW-DF2's window if its carbon can also become graphite with no barrier. At 225 °C rev-vdW-DF2 favours solid C after Rh(CH2CHCH2)3, by 0.99 eV an atom; and RhO2 after O3, by 1.13 eV an atom. The model keeps such atoms on top, for another dose to remove, so a real film may be less pure, or that solid. In the model all sites are alike, and each fragment and top has the best place that was found, so on this face every site can act as the step's edge, and the terraces have no paths of their own. As the precursor lands, a ligand already lets go of much of its hold on the metal, so its binding includes that, and its first barriers aren't those of the whole molecule. Whether a search finds such a form is partly chance, and can make similar precursors' binding differ by over 2 eV. The precursor's carbon has no sink in the model's main runs, so any that stays shuts the face, and limits the growth by assumption. A lack of deposition by the precursor alone, or a window's upper end, is therefore no sign that it's stable. In the other limit, if its carbon can also become graphite with no barrier, which may be too easy, the precursor alone first goes on depositing at 225 °C in rev-vdW-DF2. Only bare C atoms and chains become graphite, so any other fragments can jam the face, and delay that by over 100 K. RhO2 leaves as fast as its vapour pressure in the model allows at 375 to 650 °C in RPBE. That rate is an upper bound, and the pressure can be several powers of ten off, so any etching, onset or end of growth there is unsure. At 175 to 200 °C in rev-vdW-DF2; 200 °C in r²SCAN+rVV10; 200 to 225 °C in optB88-vdW; 150 to 175 °C in RPBE the cycles don't settle, but swing, and their mean is given. Such swings need the model's uniform layer, and may not be real. Up to 400 °C the film is etched as RhO2 in only some functionals (400 °C in RPBE), so that may be their error. At 400 °C that gas's vapour pressure is about 1e-16 Pa in rev-vdW-DF2, 1e-21 Pa in r²SCAN+rVV10, 1e-17 Pa in optB88-vdW and 1e-4 Pa in RPBE.", "rev-vdW-DF2": 375.0, "r²SCAN+rVV10": 375.0, "optB88-vdW": 375.0, "RPBE": 250.0}], "agreement": {"margin": 25.0, "all methods but RPBE": {"on_each_member's_sign": {"agree": 3, "disagree": 0}, "on_each_pair's_order": {"agree": 0, "disagree": 0, "too_close_to_tell": 3}}, "all methods": {"on_each_member's_sign": {"agree": 3, "disagree": 0}, "on_each_pair's_order": {"agree": 0, "disagree": 1, "too_close_to_tell": 2}}, "r²SCAN+rVV10 against rev-vdW-DF2": {"on_each_member's_sign": {"agree": 3, "disagree": 0}, "on_each_pair's_order": {"agree": 0, "disagree": 0, "too_close_to_tell": 3}, "mean_difference": 16.7, "mean_absolute_difference_as_percent_of_the_mean_size": 4.8, "mean_absolute_difference_in_changes_between_members_as_percent_of_their_mean_size": 66.7}, "optB88-vdW against rev-vdW-DF2": {"on_each_member's_sign": {"agree": 3, "disagree": 0}, "on_each_pair's_order": {"agree": 2, "disagree": 0, "too_close_to_tell": 1}, "mean_difference": -50.0, "mean_absolute_difference_as_percent_of_the_mean_size": 14.3, "mean_absolute_difference_in_changes_between_members_as_percent_of_their_mean_size": 200.0}, "RPBE against rev-vdW-DF2": {"on_each_member's_sign": {"agree": 3, "disagree": 0}, "on_each_pair's_order": {"agree": 0, "disagree": 1, "too_close_to_tell": 2}, "mean_difference": -58.3, "mean_absolute_difference_as_percent_of_the_mean_size": 16.7, "mean_absolute_difference_in_changes_between_members_as_percent_of_their_mean_size": 166.7}}}]}